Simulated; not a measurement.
{"formula": "FrNaHgF6", "space_group": "P312", "property": "effective masses", "method": {"name": "r²SCAN without spin–orbit coupling or phonons, as the bare bands' conductivity masses, averaged over each edge's carriers at 300 K", "program": "The DFT code and BoltzTraP2 26.3.1"}, "notes": ["A carrier's mass is the harmonic mean over directions.", "The distance to the next band is the least at one k-point, among the states within 0.1 eV of the edge.", "Spin–orbit coupling on its heavy atoms can change the masses markedly.", "The moments are held in their order, which a real crystal may have lost at 300 K. Another order, even of nearly the same energy, can halve or double a heavy mass.", "Values are capped at 50 mₑ. A heavier mass is only rough, and the interpolation's noise can make it far too light.", "The remaining notes are on the crystal's structure and ground state.", "Nearly all the compounds of Fr from which the hull is built are copies of like elements' compounds, so a missing competing phase is likelier than usual.", "The gap of a halide in r²SCAN is typically 25 to 35% too narrow, by our tests.", "With spin–orbit coupling a gap in r²SCAN is usually too narrow, so it needn't be nearer the real one than the gap without.", "r²SCAN can choose the wrong magnetic order, or give one to a crystal that really has none."], "caution": "Some of these results are doubtful; see the notes after them.", "structure": {"cell": {"a": 5.871, "c": 6.554}, "sites": [["Fr", "1a", 0, 0, 0], ["Na", "1d", "1/3", "2/3", 0.5], ["Hg", "1f", "2/3", "1/3", 0.5], ["F", "6l", 0.3879, 0.0288, 0.6792]], "relaxed_in": "r²SCAN", "starting_structure": "a guess, made by putting other elements into another crystal's structure, with its cell estimated from like compounds, by learned potentials and a fit to DFT's volumes"}, "values": {"electron_mass_mₑ": 27, "electron_masses_by_direction_mₑ": {"in the ab plane": 18, "along c": "over 50"}, "electron_density_of_states_mass_mₑ": 16, "effective_density_of_conduction_states_at_300_K_per_cm3": 1.6e+21, "distance_to_the_next_conduction_band_of_its_spin_eV": 0.0, "hole_mass_mₑ": 45, "hole_masses_by_direction_mₑ": {"in the ab plane": 33, "along c": "over 50"}, "hole_density_of_states_mass_mₑ": 20, "effective_density_of_valence_states_at_300_K_per_cm3": 2.2e+21, "distance_to_the_next_valence_band_of_its_spin_eV": 0.0}, "ground_state": {"method": "r²SCAN", "program": "dft", "energy_above_hull_meV_per_atom": 22, "magnetic_order": "antiferromagnetic"}, "notes_on_the_results": {"notes": ["Electrons: 18.0 mₑ in the ab plane and 9600 along c, with a harmonic mean of 27.0. Their density-of-states mass, with all bands and valleys, is 15.8 mₑ. At the edge's own wavevector, the next band of its spin lies 0.11 eV higher. Among the states within 0.1 eV of the edge, that vertical distance falls to zero.", "Holes: 32.7 mₑ in the ab plane and 200 along c, with a harmonic mean of 45.4. Their density-of-states mass, with all bands and valleys, is 19.7 mₑ. At the edge's own wavevector, the next band of its spin lies 0.10 eV lower. Among the states within 0.1 eV of the edge, that vertical distance falls to zero.", "The gap of these bands, 1.25 eV, is well under HSE06's, 2.56, so their edges may be other states than the real ones, or have other shapes.", "The magnetic cell is twice as large as the crystal's primitive cell. That folds the bands, so the next band can be the same one, brought from another wavevector."], "on_the_method": {"known_error": "We have no test on magnets or on bands as narrow as its electrons' and holes', whose masses depend strongly on the functional, and whose real carriers often hop as small polarons."}}, "run_times": {"this_property": ["r²SCAN single point with band energies, 5 runs (18 atoms, 147 k-points, spin-polarised): from 28 s (bands at 2 k-points) to 3.6 min (bands at 320 k-points) on 16 vCPUs (Intel Xeon), summing to 8.3 min.", "BoltzTraP2, band interpolation and Boltzmann transport (18 atoms, 8 bands, 35 irreducible k-points): 5 s on 4 vCPUs (AMD EPYC).", "Together these used 2.2 vCPU-hours."]}}